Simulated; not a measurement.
{"material": "P6₃/mmc MoSe₂(0001) on I4/mcm BaTe₂(100)", "family": "junctions of semiconductors and insulators", "design": {"substrate": "BaTe2", "film": "MoSe2", "fit": 1}, "method": "One abrupt interface between two stoichiometric slabs in vacuum, at 0 K, with the film strained to the substrate. Indices are on the axes of each space group's standard setting. Each crystal was relaxed beforehand in r²SCAN+rVV10 in VASP. The learned potential PET-MAD ranked its faces and endings, and with D3 chose the arrangement, and but for magnetic metals and some other magnets set the film's thinning and inner displacements and each slab's far face, which DFT holds as they are. r²SCAN+rVV10 in our DFT code (PAW, 480 eV, dipole correction) relaxed up to 6 Å on each side of the interface, and the same atoms of each slab alone, for up to three pairs of endings. The values are those of the pair with the highest work of separation less the cost of its two cuts, which is the potential's less what the bare slabs gain in DFT. Band edges are those of the unstrained bulk crystals in HSE06, plus any spin–orbit shift from r²SCAN in VASP, lined up by the atoms' potentials in each slab's middle, and followed to the interface along any field there.", "check_against_measurements": {"summary": "The valence offsets were compared with published measurements on 103 pairs, whatever face was measured, and the conduction offsets on 40, many of them derived from measured gaps. They were 0.91 and 0.93 eV off (root mean square). Half of the valence offsets were within 0.38 eV, but 19 missed by over 1 eV, and the worst by 3.9 eV. Sorted afterwards, those with a face that is said to be made neutral by a partly filled plane, or with a warning of a field, did no better than predicting no change, and those with a gap of over 6 eV were about 1.2 eV off. The work and the dipole are unchecked. About a fifth of the library was added after this comparison: most of its magnets, ordered alloys and semimetals, every crystal of over 24 atoms, and those with Pr, Nd or a noble gas.", "properties": {"valence offset": {"bar": "missed, with a mean error in a change of 0.92 eV, against a bar of 0.35 and 1.76 for predicting no change", "least_change_taken_as_resolved": "0.95 eV"}, "conduction offset": {"bar": "missed, with a mean error in a change of 0.70 eV, against a bar of 0.35 and 1.42 for predicting no change", "least_change_taken_as_resolved": "0.95 eV"}}}, "warnings": ["Nothing tests how far the two crystals would react in time, or whether this interface could be grown. Other faces, endings or oxygen contents can give very different values."], "substrate": {"formula": "BaTe2", "space_group": "I4/mcm", "lattice_lengths_A": [7.206, 7.206, 8.941], "face": "(100)", "cells_in_the_ending": 1, "outer_planes_before_relaxing": "Te₂, Ba₂ at 1.0 Å, Te₂ at 2.0 Å", "on_the_relaxed_bare_face": "each element's outermost atom lies at a depth of 0.0 Å for Te and 1.1 Å for Ba", "hse06_gap_eV": 1.08, "r2scan_rvv10_gap_without_spin_orbit_coupling_eV": 0.75, "spin_orbit_coupling_included": true, "bare_ionisation_energy_eV": 4.41, "bare_electron_affinity_eV": 3.33}, "film": {"formula": "MoSe2", "space_group": "P6_3/mmc", "lattice_lengths_A": [3.31, 3.31, 13.126], "face": "(0001)", "cells_in_the_ending": 1, "outer_planes_before_relaxing": "Se, Mo at 1.7 Å", "on_the_relaxed_bare_face": "each element's outermost atom lies at a depth of 0.0 Å for Se and 1.7 Å for Mo", "note": "The lattice lengths are the unstrained crystal's, and the bare levels the strained film's.", "hse06_gap_eV": 1.4, "r2scan_rvv10_gap_without_spin_orbit_coupling_eV": 1.0, "spin_orbit_coupling_included": true, "bare_ionisation_energy_eV": 5.32, "bare_electron_affinity_eV": 3.92}, "fit": "14 cells of MoSe₂(0001) on 2 of BaTe₂(100), with [5-720] along [011], in 128.9 Å² and 252 atoms; the film is strained by +1.0% and −4.0% in the plane and +1.0% along its normal", "values": {"valence_offset_eV": -0.96, "conduction_offset_eV": -0.63, "work_of_separation_J_per_m2": 0.31, "shortest_distance_across_A": 3.1, "interface_dipole_eV": -0.05, "alignment": "staggered (type II), with the lower conduction edge in MoSe₂ and the higher valence edge in BaTe₂"}, "standard_errors": {}, "definitions": {"valence_offset_eV": "The film's valence edge less the substrate's.", "conduction_offset_eV": "The film's conduction edge less the substrate's.", "work_of_separation_J_per_m2": "The energy to part the interface into two relaxed slabs, with the film still strained.", "shortest_distance_across_A": "The shortest distance between an atom of the substrate and one of the film.", "interface_dipole_eV": "How far joining raises the film's levels against the substrate's, from where a common vacuum level puts them."}, "search": ["the learned potential PET-MAD, with D3's dispersion, relaxed 32 placings, and has a work of separation of 0.32 J/m² for this one", "BaTe₂ ends, before relaxing and in one cell of its face, in Te₂, Ba₂ at 1.0 Å, Te₂ at 2.0 Å", "MoSe₂ ends, before relaxing and in one cell of its face, in Se, Mo at 1.7 Å"], "other_endings": [], "bonding": "shortest distance across 3.10 Å (Se–Te, the film's atom first); contacts within 1.17 times their covalent radii and 0.7 Å of both atoms' shortest: Se–Ba 0.8 per nm² at 3.91 Å", "structure": {"cell_A": [[7.206, 8.941, 0.0], [-7.206, 8.941, 0.0], [0.0, 0.0, 64.0]], "symbols": "Te Te Ba Ba Te Te Te Te Ba Ba Te Te Te Te Ba Ba Te Te Te Te Ba Ba Te Te Te Te Ba Ba Te Te Te Te Ba Ba Te Te Te Te Ba Ba Te Te Te Te Ba Ba Te Te Te Te Ba Ba Te Te Te Te Ba Ba Te Te Te Te Ba Ba Te Te Te Te Ba Ba Te Te Te Te Ba Ba Te Te Te Te Ba Ba Te Te Se Mo Se Se Mo Se Se Mo Se Se Mo Se Se Mo Se Se Mo Se Se Mo Se Se Mo Se Se Mo Se Se Mo Se Se Mo Se Se Mo Se Se Mo Se Se Mo Se Se Mo Se Se Mo Se Se Mo Se Se Mo Se Se Mo Se Se Mo Se Se Mo Se Se Mo Se Se Mo Se Se Mo Se Se Mo Se Se Mo Se Se Mo Se Se Mo Se Se Mo Se Se Mo Se Se Mo Se Se Mo Se Se Mo Se Se Mo Se Se Mo Se Se Mo Se Se Mo Se Se Mo Se Se Mo Se Se Mo Se Se Mo Se Se Mo Se Se Mo Se Se Mo Se Se Mo Se Se Mo Se Se Mo Se Se Mo Se Se Mo Se Se Mo Se Se Mo Se Se Mo Se Se Mo Se Se Mo Se Se Mo Se Se Mo Se", "substrate_atoms": 84, "positions_from_the_learned_potential_A": [[-2.49, 13.41, 7.13], [-4.72, 8.95, 7.13], [-0.0, 11.18, 8.29], [0.0, 15.65, 8.28], [2.7, 4.47, 9.04], [4.51, 8.94, 9.04], [-6.25, 8.94, 10.78], [-0.95, 13.42, 10.79], [3.6, 6.71, 11.76], [-3.6, 11.18, 11.76], [6.22, 8.94, 12.77], [0.99, 4.47, 12.77], [-2.62, 13.41, 14.4], [-4.59, 8.94, 14.4], [0.0, 2.24, 15.39], [-0.0, 6.71, 15.39], [2.62, 4.47, 16.38], [-2.62, 8.94, 16.38], [-6.22, 8.94, 18.0], [-0.99, 13.41, 18.0], [3.6, 6.71, 18.99], [-3.6, 11.18, 18.99], [-0.99, 8.94, 19.98], [0.99, 4.47, 19.98], [-2.62, 13.41, 21.61], [-4.59, 8.94, 21.61], [0.0, 2.24, 22.59], [0.0, 6.71, 22.59], [2.62, 4.47, 23.58], [-2.62, 8.94, 23.58], [-6.22, 8.94, 25.21], [-0.99, 13.41, 25.21], [3.61, 6.72, 26.22], [-3.61, 11.17, 26.21], [-0.92, 8.93, 27.26], [0.92, 4.49, 27.26], [-2.53, 13.42, 28.75], [-4.65, 8.93, 28.79], [-0.06, 11.18, 29.82], [-0.0, 6.72, 29.88], [2.66, 4.53, 30.66], [-2.63, 8.95, 30.69], [-2.49, 4.47, 7.13], [2.49, 8.95, 7.13], [-0.0, 2.24, 8.29], [0.0, 6.71, 8.28], [2.7, 13.41, 9.04], [-2.7, 8.94, 9.04], [0.95, 8.94, 10.78], [-0.95, 4.48, 10.79], [-3.6, 6.71, 11.76], [3.6, 11.18, 11.76], [-0.99, 8.94, 12.77], [0.99, 13.41, 12.77], [-2.62, 4.47, 14.4], [2.62, 8.94, 14.4], [-0.0, 11.18, 15.39], [-0.0, 15.65, 15.39], [2.62, 13.41, 16.38], [4.59, 8.94, 16.38], [0.99, 8.94, 18.0], [-0.99, 4.47, 18.0], [-3.6, 6.71, 18.99], [3.6, 11.18, 18.99], [6.22, 8.94, 19.98], [0.99, 13.41, 19.98], [-2.62, 4.47, 21.61], [2.62, 8.94, 21.61], [-0.0, 11.18, 22.59], [-0.0, 15.65, 22.59], [2.62, 13.41, 23.58], [4.59, 8.94, 23.58], [0.99, 8.94, 25.21], [-0.99, 4.47, 25.21], [-3.6, 6.7, 26.23], [3.61, 11.18, 26.24], [6.28, 8.96, 27.27], [0.94, 13.39, 27.27], [-2.48, 4.45, 28.84], [2.51, 8.96, 28.83], [0.1, 2.24, 29.84], [-0.0, 15.65, 29.77], [2.52, 13.44, 30.48], [4.71, 8.92, 30.5], [-2.88, 10.66, 56.87], [-1.68, 9.18, 55.2], [-2.88, 10.65, 53.53], [-1.7, 9.16, 50.23], [-2.9, 10.64, 48.55], [-1.7, 9.16, 46.88], [-2.9, 10.65, 43.61], [-1.69, 9.18, 41.93], [-2.89, 10.65, 40.26], [-1.73, 9.15, 36.96], [-2.93, 10.62, 35.29], [-1.69, 9.15, 33.67], [-2.36, 7.46, 56.87], [-1.16, 5.99, 55.2], [-2.37, 7.46, 53.53], [-1.18, 5.97, 50.23], [-2.39, 7.44, 48.55], [-1.18, 5.97, 46.88], [-2.38, 7.46, 43.61], [-1.18, 5.99, 41.93], [-2.38, 7.46, 40.26], [-1.22, 5.96, 37.0], [-2.42, 7.42, 35.3], [-1.21, 5.95, 33.64], [0.72, 6.19, 56.87], [1.93, 4.71, 55.2], [0.72, 6.18, 53.53], [1.91, 4.69, 50.23], [0.7, 6.16, 48.55], [1.9, 4.69, 46.88], [0.71, 6.18, 43.61], [1.91, 4.71, 41.93], [0.71, 6.18, 40.26], [1.88, 4.67, 36.97], [0.66, 6.16, 35.33], [1.84, 4.68, 33.68], [1.24, 2.99, 56.87], [-4.76, 10.46, 55.2], [1.24, 2.99, 53.53], [-4.79, 10.44, 50.23], [1.22, 2.97, 48.55], [-4.79, 10.44, 46.88], [1.22, 2.99, 43.61], [-4.78, 10.46, 41.93], [1.22, 2.99, 40.26], [-4.81, 10.41, 36.96], [1.18, 2.94, 35.31], [-4.81, 10.43, 33.61], [-5.45, 8.74, 56.87], [-4.25, 7.27, 55.2], [-5.45, 8.74, 53.53], [-4.27, 7.25, 50.23], [-5.48, 8.72, 48.55], [-4.27, 7.25, 46.88], [-5.47, 8.74, 43.61], [-4.26, 7.26, 41.93], [-5.47, 8.73, 40.26], [-4.31, 7.24, 36.96], [-5.5, 8.7, 35.28], [-4.29, 7.22, 33.62], [2.27, 14.49, 56.87], [3.47, 13.02, 55.2], [2.27, 14.49, 53.53], [3.45, 13.0, 50.23], [2.24, 14.47, 48.55], [3.45, 13.0, 46.88], [2.25, 14.48, 43.61], [3.46, 13.01, 41.93], [2.25, 14.48, 40.26], [3.43, 12.99, 36.99], [2.22, 14.45, 35.3], [3.45, 12.96, 33.69], [-1.85, 4.27, 56.87], [-0.65, 2.8, 55.2], [-1.85, 4.27, 53.53], [-0.67, 2.78, 50.23], [-1.87, 4.25, 48.55], [-0.67, 2.78, 46.88], [-1.87, 4.26, 43.61], [-0.66, 2.79, 41.93], [-1.86, 4.26, 40.26], [-0.69, 2.74, 36.99], [-1.88, 4.23, 35.33], [-0.7, 2.76, 33.63], [5.87, 10.02, 56.87], [-0.13, 17.49, 55.2], [5.87, 10.02, 53.53], [-0.15, 17.47, 50.23], [5.85, 10.0, 48.55], [-0.15, 17.47, 46.88], [5.85, 10.01, 43.61], [-0.15, 17.48, 41.93], [5.86, 10.01, 40.26], [-0.18, 17.44, 36.95], [5.82, 9.98, 35.3], [-0.19, 17.45, 33.61], [-0.82, 15.77, 56.87], [0.38, 14.29, 55.2], [-0.82, 15.76, 53.53], [0.36, 14.27, 50.23], [-0.84, 15.74, 48.55], [0.36, 14.27, 46.88], [-0.84, 15.76, 43.61], [0.37, 14.29, 41.93], [-0.84, 15.76, 40.26], [0.32, 14.26, 36.96], [-0.88, 15.72, 35.28], [0.35, 14.25, 33.61], [-0.3, 12.57, 56.87], [0.9, 11.1, 55.2], [-0.31, 12.57, 53.53], [0.88, 11.08, 50.23], [-0.33, 12.55, 48.55], [0.88, 11.08, 46.88], [-0.32, 12.57, 43.61], [0.88, 11.09, 41.93], [-0.32, 12.57, 40.26], [0.83, 11.08, 37.0], [-0.36, 12.53, 35.29], [0.86, 11.06, 33.64], [0.21, 9.38, 56.87], [1.41, 7.91, 55.2], [0.21, 9.38, 53.53], [1.39, 7.89, 50.23], [0.19, 9.36, 48.55], [1.39, 7.89, 46.88], [0.19, 9.37, 43.61], [1.4, 7.9, 41.93], [0.19, 9.37, 40.26], [1.37, 7.87, 36.99], [0.18, 9.34, 35.33], [1.36, 7.87, 33.64], [2.78, 11.3, 56.87], [3.99, 9.82, 55.2], [2.78, 11.29, 53.53], [3.96, 9.8, 50.23], [2.76, 11.27, 48.55], [3.96, 9.8, 46.88], [2.77, 11.29, 43.61], [3.97, 9.82, 41.93], [2.77, 11.29, 40.26], [3.94, 9.77, 36.98], [2.72, 11.26, 35.35], [3.91, 9.81, 33.67], [3.3, 8.1, 56.87], [4.5, 6.63, 55.2], [3.3, 8.1, 53.53], [4.48, 6.61, 50.23], [3.27, 8.08, 48.55], [4.48, 6.61, 46.88], [3.28, 8.1, 43.61], [4.49, 6.62, 41.93], [3.28, 8.1, 40.26], [4.46, 6.58, 36.96], [3.25, 8.05, 35.3], [4.44, 6.58, 33.62], [3.81, 4.91, 56.87], [-2.19, 12.38, 55.2], [3.81, 4.91, 53.53], [-2.21, 12.36, 50.23], [3.79, 4.89, 48.55], [-2.21, 12.36, 46.88], [3.8, 4.9, 43.61], [-2.21, 12.37, 41.93], [3.8, 4.9, 40.26], [-2.24, 12.34, 36.96], [3.76, 4.87, 35.29], [-2.24, 12.34, 33.61]], "relaxed_positions_A": [[-2.49, 13.41, 7.13], [-4.72, 8.95, 7.13], [-0.0, 11.18, 8.29], [0.0, 15.65, 8.28], [2.7, 4.47, 9.04], [4.51, 8.94, 9.04], [-6.25, 8.94, 10.78], [-0.95, 13.42, 10.79], [3.6, 6.71, 11.76], [-3.6, 11.18, 11.76], [6.22, 8.94, 12.77], [0.99, 4.47, 12.77], [-2.62, 13.41, 14.4], [-4.59, 8.94, 14.4], [0.0, 2.24, 15.39], [0.0, 6.71, 15.39], [2.62, 4.47, 16.38], [-2.62, 8.94, 16.38], [-6.22, 8.94, 18.0], [-0.99, 13.41, 18.0], [3.6, 6.71, 18.99], [-3.6, 11.18, 18.99], [-0.99, 8.94, 19.98], [0.99, 4.47, 19.98], [-2.62, 13.41, 21.61], [-4.59, 8.94, 21.61], [0.0, 2.24, 22.59], [0.0, 6.71, 22.59], [2.62, 4.47, 23.58], [-2.62, 8.94, 23.58], [-6.22, 8.94, 25.21], [-0.99, 13.41, 25.21], [3.61, 6.72, 26.22], [-3.61, 11.17, 26.2], [-0.92, 8.92, 27.26], [0.91, 4.5, 27.27], [-2.54, 13.41, 28.76], [-4.65, 8.93, 28.79], [-0.06, 11.18, 29.82], [-0.0, 6.72, 29.89], [2.68, 4.53, 30.7], [-2.65, 8.96, 30.73], [-2.49, 4.47, 7.13], [2.49, 8.95, 7.13], [-0.0, 2.24, 8.29], [0.0, 6.71, 8.28], [2.7, 13.41, 9.04], [-2.7, 8.94, 9.04], [0.95, 8.94, 10.78], [-0.95, 4.48, 10.79], [-3.6, 6.71, 11.76], [3.6, 11.18, 11.76], [-0.99, 8.94, 12.77], [0.99, 13.41, 12.77], [-2.62, 4.47, 14.4], [2.62, 8.94, 14.4], [0.0, 11.18, 15.39], [0.0, 15.65, 15.39], [2.62, 13.41, 16.38], [4.59, 8.94, 16.38], [0.99, 8.94, 18.0], [-0.99, 4.47, 18.0], [-3.6, 6.71, 18.99], [3.6, 11.18, 18.99], [6.22, 8.94, 19.98], [0.99, 13.41, 19.98], [-2.62, 4.47, 21.61], [2.62, 8.94, 21.61], [0.0, 11.18, 22.59], [0.0, 15.65, 22.59], [2.62, 13.41, 23.58], [4.59, 8.94, 23.58], [0.99, 8.94, 25.21], [-0.99, 4.47, 25.21], [-3.6, 6.69, 26.23], [3.61, 11.18, 26.24], [6.28, 8.97, 27.27], [0.93, 13.39, 27.27], [-2.47, 4.46, 28.86], [2.5, 8.96, 28.86], [0.09, 2.23, 29.84], [0.0, 15.64, 29.74], [2.5, 13.42, 30.5], [4.71, 8.91, 30.53], [-2.93, 10.59, 56.79], [-1.73, 9.12, 55.12], [-2.93, 10.59, 53.45], [-1.75, 9.1, 50.15], [-2.95, 10.57, 48.48], [-1.75, 9.1, 46.8], [-2.95, 10.58, 43.53], [-1.74, 9.11, 41.86], [-2.95, 10.58, 40.18], [-1.73, 9.15, 36.98], [-2.93, 10.62, 35.29], [-1.69, 9.15, 33.67], [-2.42, 7.4, 56.79], [-1.21, 5.92, 55.12], [-2.42, 7.39, 53.45], [-1.23, 5.9, 50.15], [-2.44, 7.37, 48.48], [-1.23, 5.9, 46.8], [-2.43, 7.39, 43.53], [-1.23, 5.92, 41.86], [-2.43, 7.39, 40.18], [-1.22, 5.97, 37.0], [-2.42, 7.43, 35.3], [-1.21, 5.96, 33.64], [0.67, 6.12, 56.79], [1.88, 4.65, 55.12], [0.67, 6.12, 53.45], [1.86, 4.63, 50.15], [0.65, 6.1, 48.48], [1.85, 4.63, 46.8], [0.66, 6.11, 43.53], [1.86, 4.64, 41.86], [0.66, 6.11, 40.18], [1.88, 4.67, 36.99], [0.66, 6.16, 35.34], [1.84, 4.68, 33.68], [1.19, 2.93, 56.79], [-4.81, 10.39, 55.12], [1.19, 2.92, 53.45], [-4.84, 10.37, 50.15], [1.16, 2.9, 48.48], [-4.84, 10.37, 46.8], [1.17, 2.92, 43.53], [-4.83, 10.39, 41.86], [1.17, 2.92, 40.18], [-4.8, 10.41, 36.97], [1.18, 2.94, 35.32], [-4.82, 10.43, 33.61], [-5.5, 8.67, 56.79], [-4.3, 7.2, 55.12], [-5.5, 8.67, 53.45], [-4.32, 7.18, 50.15], [-5.53, 8.65, 48.48], [-4.32, 7.18, 46.8], [-5.52, 8.67, 43.53], [-4.32, 7.2, 41.86], [-5.52, 8.67, 40.18], [-4.3, 7.24, 36.98], [-5.49, 8.7, 35.29], [-4.29, 7.22, 33.61], [2.22, 14.42, 56.79], [3.42, 12.95, 55.12], [2.22, 14.42, 53.45], [3.4, 12.93, 50.15], [2.19, 14.4, 48.48], [3.4, 12.93, 46.8], [2.2, 14.41, 43.53], [3.41, 12.94, 41.86], [2.2, 14.41, 40.18], [3.43, 12.99, 37.01], [2.23, 14.45, 35.31], [3.45, 12.97, 33.68], [-1.9, 4.2, 56.79], [-0.7, 2.73, 55.12], [-1.9, 4.2, 53.45], [-0.72, 2.71, 50.15], [-1.92, 4.18, 48.48], [-0.72, 2.71, 46.8], [-1.92, 4.2, 43.53], [-0.71, 2.72, 41.86], [-1.92, 4.2, 40.18], [-0.69, 2.75, 36.99], [-1.89, 4.23, 35.33], [-0.69, 2.77, 33.63], [5.82, 9.95, 56.79], [-0.18, 17.42, 55.12], [5.82, 9.95, 53.45], [-0.2, 17.4, 50.15], [5.8, 9.93, 48.48], [-0.21, 17.4, 46.8], [5.8, 9.94, 43.53], [-0.2, 17.41, 41.86], [5.8, 9.94, 40.18], [-0.18, 17.44, 36.95], [5.81, 9.98, 35.29], [-0.18, 17.46, 33.61], [-0.87, 15.7, 56.79], [0.33, 14.23, 55.12], [-0.87, 15.7, 53.45], [0.31, 14.2, 50.15], [-0.89, 15.68, 48.48], [0.31, 14.21, 46.8], [-0.89, 15.69, 43.53], [0.32, 14.22, 41.86], [-0.89, 15.69, 40.18], [0.33, 14.26, 36.96], [-0.88, 15.73, 35.28], [0.34, 14.25, 33.61], [-0.36, 12.51, 56.79], [0.85, 11.03, 55.12], [-0.36, 12.5, 53.45], [0.83, 11.01, 50.15], [-0.38, 12.48, 48.48], [0.82, 11.01, 46.8], [-0.37, 12.5, 43.53], [0.83, 11.03, 41.86], [-0.37, 12.5, 40.18], [0.84, 11.08, 37.0], [-0.36, 12.53, 35.3], [0.86, 11.06, 33.64], [0.16, 9.31, 56.79], [1.36, 7.84, 55.12], [0.16, 9.31, 53.45], [1.34, 7.82, 50.15], [0.13, 9.29, 48.48], [1.34, 7.82, 46.8], [0.14, 9.31, 43.53], [1.35, 7.83, 41.86], [0.14, 9.31, 40.18], [1.38, 7.87, 37.0], [0.18, 9.35, 35.34], [1.36, 7.87, 33.64], [2.73, 11.23, 56.79], [3.94, 9.76, 55.12], [2.73, 11.22, 53.45], [3.91, 9.73, 50.15], [2.71, 11.21, 48.48], [3.91, 9.73, 46.8], [2.72, 11.22, 43.53], [3.92, 9.75, 41.86], [2.72, 11.22, 40.18], [3.94, 9.78, 37.0], [2.73, 11.27, 35.35], [3.91, 9.81, 33.66], [3.25, 8.04, 56.79], [4.45, 6.56, 55.12], [3.25, 8.03, 53.45], [4.43, 6.54, 50.15], [3.22, 8.01, 48.48], [4.43, 6.54, 46.8], [3.23, 8.03, 43.53], [4.44, 6.56, 41.86], [3.23, 8.03, 40.18], [4.46, 6.59, 36.97], [3.25, 8.06, 35.31], [4.44, 6.59, 33.61], [3.76, 4.84, 56.79], [-2.24, 12.31, 55.12], [3.76, 4.84, 53.45], [-2.26, 12.29, 50.15], [3.74, 4.82, 48.48], [-2.26, 12.29, 46.8], [3.74, 4.84, 43.53], [-2.26, 12.3, 41.86], [3.75, 4.84, 40.18], [-2.24, 12.34, 36.97], [3.76, 4.87, 35.29], [-2.24, 12.34, 33.6]], "largest_force_eV_per_A": 0.062}, "run_times": ["structure search with the learned potential PET-MAD and D3 (252 atoms): 295 s on 16 vCPUs (AMD EPYC).", "r²SCAN+rVV10 potentials and edges of a bulk crystal in our DFT code, 2 runs (6 atoms): 5 to 13 s each on 16 vCPUs (AMD EPYC, Intel Xeon).", "HSE06 band edges of a bulk crystal in our DFT code, 2 runs (6 atoms): 9 to 25 s each on 16 vCPUs (AMD EPYC).", "r²SCAN+rVV10 relaxation of a slab in our DFT code (252 atoms): 658 s on 60 vCPUs (AMD EPYC).", "r²SCAN+rVV10 single point of a slab in our DFT code (252 atoms): 202 s on 60 vCPUs (AMD EPYC).", "r²SCAN+rVV10 relaxation of a slab in our DFT code, 2 runs (84 to 168 atoms): 168 to 273 s each on 16 vCPUs (AMD EPYC, Intel Xeon).", "r²SCAN+rVV10 single point of a slab in our DFT code, 2 runs (84 to 168 atoms): 83 to 85 s each on 16 vCPUs (AMD EPYC).", "r²SCAN+rVV10 relaxation of a slab in our DFT code, with no result as it stopped with an error, 2 runs: 463 to 550 s each on 16 vCPUs (AMD EPYC).", "r²SCAN+rVV10 single point of a slab in our DFT code, with no result as it stopped with an error, 2 runs: 461 to 463 s each on 16 vCPUs (AMD EPYC)."]}